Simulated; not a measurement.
{"formula": "Y3Ga5HfO14", "space_group": "P321", "property": "band gap", "method": {"name": "HSE06, without phonons or spin–orbit coupling, but for the values that name the coupling", "program": "dft", "known_error": "In our tests on crystals other than halides to which it gave 4 to 6 eV, HSE06 missed 14 measured band gaps by 0.4 eV on average, nearly always too narrow, and 28 edges of absorption by as much, either way."}, "notes": ["The change that spin–orbit coupling makes to the gap is from HSE06 made self-consistent with it.", "Coordinates of k are in the reciprocal axes of the conventional cell."], "values": {"band_gap_eV": 5.51, "gap_type": "direct", "valence_top_at": "Γ", "conduction_bottom_at": "Γ", "least_direct_gap_eV": 5.51, "band_gap_with_spin_orbit_eV": 5.5, "gap_type_with_spin_orbit": "indirect, but nearly direct", "least_direct_gap_with_spin_orbit_eV": 5.51}, "structure": {"cell": {"a": 8.01, "c": 5.091}, "sites": [["Y", "3e", 0.4253, 0, 0], ["Ga", "2d", "1/3", "2/3", 0.4642], ["Ga", "3f", 0.7537, 0, 0.5], ["Hf", "1a", 0, 0, 0], ["O", "2d", "1/3", "2/3", 0.8186], ["O", "6g", 0.0721, 0.232, 0.7521], ["O", "6g", 0.1338, 0.6718, 0.2874]], "relaxed_in": "r²SCAN", "starting_structure": "a guess, made by putting other elements into another crystal's structure, and relaxing or resizing it with learned potentials"}, "ground_state": {"method": "r²SCAN", "program": "dft", "energy_above_hull_meV_per_atom": 75, "band_gap_eV": 4.45, "band_gap_with_spin_orbit_eV": 4.44, "magnetic_order": "none"}, "notes_on_the_results": {"notes": ["The valence bands are as high at a point near k = (0.3, 0, 0), to within 0.01 eV."]}, "run_times": {"this_property": ["HSE06 single point with band energies, 2 runs (23 atoms): 26 s (16 k-points, bands at 1 k-point) and 52 s (36 k-points, bands at 3 k-points) on 16 vCPUs (AMD EPYC).", "HSE06+SOC single point with band energies (23 atoms, 16 k-points, bands at 1 k-point): 93 s on 32 vCPUs (AMD EPYC).", "Together these used 70 vCPU-minutes."]}}